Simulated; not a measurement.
{"material": "Pnma PtSi(101) on P-3m1 Ge₂As₂Te₅(0001)", "family": "metals on semiconductors and insulators", "design": {"substrate": "Ge2As2Te5", "film": "PtSi", "fit": 1}, "method": "One abrupt interface between two stoichiometric slabs in vacuum, at 0 K, with the film strained to the substrate. Indices are on the axes of each space group's standard setting. Each crystal was relaxed beforehand in r²SCAN+rVV10 in VASP. The learned potential PET-MAD ranked its faces and endings, and with D3 chose the arrangement, and but for magnetic metals and some other magnets set the film's thinning and inner displacements and each slab's far face, which DFT holds as they are. r²SCAN+rVV10 in our DFT code (PAW, 480 eV, dipole correction) relaxed up to 6 Å on each side of the interface, and the same atoms of each slab alone, for up to three pairs of endings. The values are those of the pair with the highest work of separation less the cost of its two cuts, which is the potential's less what the bare slabs gain in DFT. Band edges are those of the unstrained bulk crystals in HSE06, plus any spin–orbit shift from r²SCAN in VASP, lined up by the atoms' potentials in each slab's middle, and followed to the interface along any field there.", "check_against_measurements": {"summary": "The barriers were compared with published measurements on 249 pairs, whatever face was measured and with a pair's two barriers related by its measured gap, and were 0.45 eV off for electrons and 0.53 for holes (root mean square), with the largest misses on wide gaps. Their differences between two substrates under one metal beat predicting none, though for electrons only narrowly without the gaps of over 5 eV, but those between two metals on one substrate didn't: they were 0.44 eV off against 0.38, though 70% of those measured at 0.2 eV or more had the right sign. The works were compared with those of 62 pairs, mostly from liquid drops on ceramics or glass and then raised by 28% (the median by which the solid metals' calculated surface energies exceed their liquids' measured surface tensions), and were 0.76 J/m² too high on average, most of all on nitrides, SiC and diamond, and their differences were worse than predicting none (1.04 against 0.54 J/m²). The dipole is unchecked. Where two metals' barriers were calculated to differ by 0.65 eV or more, the measured difference was typically a third of that, so a ranking of metals is the calculation's, and may not hold in real contacts. The 25 electron barriers that were calculated at 0.6 eV or less, with 1.5 eV or more for holes, were 0.5 eV too low on average. About a fifth of the library was added after this comparison: most of its magnets, ordered alloys and semimetals, every crystal of over 24 atoms, and those with Pr, Nd or a noble gas. Eleven electron barriers with those metals, seven of them Cr's, were then 0.77 eV off, or 0.43 without Cr on BN, which was 2.2 eV too low. Three more were stopped unfinished.", "properties": {"electron barrier": {"bar": "missed, with an error in a change of substrate of 0.63 eV, against a bar of 0.40 and 1.31 for predicting no change", "least_change_taken_as_resolved": "0.65 eV"}, "hole barrier": {"bar": "missed, with an error in a change of substrate of 0.80 eV, against a bar of 0.40 and 1.71 for predicting no change", "least_change_taken_as_resolved": "0.8 eV"}}, "failed": {"a barrier's change between two metals on one substrate": "an error of 0.44 eV, against a bar of 0.40 and 0.38 for predicting no change", "work of separation": "an error in a change of 1.04 J/m², against a bar of 0.45 and 0.54 for predicting no change"}}, "known_limit": "Against measurements of liquid metals on crystals with a gap, this method's works of separation did worse than predicting no change. They are those of ideal, clean faces, and can be many times the measured ones, above all on diamond, SiC and nitrides.", "warnings": ["Spin–orbit coupling may close or invert Ge₂As₂Te₅'s gap, which these edges don't allow for, so they may be out by a few tenths of an eV.", "Nothing tests how far the two crystals would react in time, or whether this interface could be grown. Other faces, endings or oxygen contents can give very different values."], "caution": "Some of these results are doubtful; see the notes after them.", "substrate": {"formula": "Ge2As2Te5", "space_group": "P-3m1", "lattice_lengths_A": [4.111, 4.111, 16.885], "face": "(0001)", "cells_in_the_ending": 1, "outer_planes_before_relaxing": "Te, As at 1.5 Å", "on_the_relaxed_bare_face": "each element's outermost atom lies at a depth of 0.0 Å for Te, 1.5 Å for As and 5.1 Å for Ge", "hse06_gap_eV": 0.45, "r2scan_rvv10_gap_without_spin_orbit_coupling_eV": 0.33, "spin_orbit_coupling_included": true, "bare_ionisation_energy_eV": 4.78, "bare_electron_affinity_eV": 4.33}, "film": {"formula": "PtSi", "space_group": "Pnma", "lattice_lengths_A": [5.611, 3.606, 5.932], "face": "(101)", "cells_in_the_ending": 1, "outer_planes_before_relaxing": "Pt₂Si, Si at 0.9 Å, Si at 1.7 Å, Pt₂Si at 2.5 Å", "on_the_relaxed_bare_face": "each element's outermost atom lies at a depth of 0.0 Å for Si and 0.1 Å for Pt", "note": "The lattice lengths are the unstrained crystal's, and the bare levels the strained film's.", "bare_work_function_eV": 5.14}, "fit": "2 cells of PtSi(101) on 4 of Ge₂As₂Te₅(0001), with [010] along [1-100], in 58.5 Å² and 120 atoms; the film is strained by +0.7% and −1.3% in the plane and +0.5% along its normal", "values": {"electron_barrier_eV": 0.06, "hole_barrier_eV": 0.4, "work_of_separation_J_per_m2": 0.98, "shortest_distance_across_A": 2.66, "interface_dipole_eV": 0.76}, "standard_errors": {"electron_barrier_eV": 0.2, "hole_barrier_eV": 0.2, "interface_dipole_eV": 0.2}, "definitions": {"electron_barrier_eV": "The substrate's conduction edge less the Fermi level.", "hole_barrier_eV": "The Fermi level less the substrate's valence edge.", "work_of_separation_J_per_m2": "The energy to part the interface into two relaxed slabs, with the film still strained.", "shortest_distance_across_A": "The shortest distance between an atom of the substrate and one of the film.", "interface_dipole_eV": "How far joining raises the film's levels against the substrate's, from where a common vacuum level puts them.", "standard_errors": "Rough allowances for tied endings, a field in a slab, charge in r²SCAN's bands or a semimetal's gap on the k-mesh. They aren't statistical, and leave out the method's own error."}, "search": ["the learned potential PET-MAD, with D3's dispersion, relaxed 32 placings, and has a work of separation of 1.09 J/m² for this one", "Ge₂As₂Te₅ ends, before relaxing and in one cell of its face, in Te, As at 1.5 Å", "PtSi ends, before relaxing and in one cell of its face, in Pt₂Si, Si at 0.9 Å, Si at 1.7 Å, Pt₂Si at 2.5 Å"], "other_endings": [], "bonding": "shortest distance across 2.66 Å (Pt–Te, the film's atom first); contacts within 1.17 times their covalent radii and 0.7 Å of both atoms' shortest: Pt–Te 10.2 per nm² at 2.66–3.06 Å", "structure": {"cell_A": [[0.0, 7.12, 0.0], [-8.222, 0.0, 0.0], [0.0, 0.0, 57.6]], "symbols": "Te As Te Ge Te Ge Te As Te Te As Te Ge Te Ge Te As Te Te As Te Ge Te Ge Te As Te Te As Te Ge Te Ge Te As Te Te As Te Ge Te Ge Te As Te Te As Te Ge Te Ge Te As Te Te As Te Ge Te Ge Te As Te Te As Te Ge Te Ge Te As Te Pt Pt Si Si Si Si Pt Pt Pt Pt Si Si Si Si Pt Pt Pt Pt Si Si Si Si Pt Pt Pt Pt Si Si Si Si Pt Pt Pt Pt Si Si Si Si Pt Pt Pt Pt Si Si Si Si Pt Pt", "substrate_atoms": 72, "positions_from_the_learned_potential_A": [[-2.05, 1.19, 7.03], [-4.11, 0.0, 8.59], [-4.11, 2.37, 10.42], [-2.06, 1.19, 12.11], [-4.11, 0.0, 13.89], [-4.11, 2.37, 15.66], [-2.06, 1.19, 17.36], [-4.11, 0.0, 19.23], [-4.11, 2.37, 20.76], [-2.06, 1.19, 23.9], [-4.11, 0.0, 25.43], [-4.11, 2.37, 27.3], [-2.06, 1.19, 29.0], [-4.11, 0.0, 30.77], [-4.11, 2.37, 32.55], [-2.13, 1.18, 34.3], [-3.99, 0.03, 36.08], [-3.95, 2.37, 37.86], [-4.11, 4.75, 7.03], [-6.17, 3.56, 8.59], [-6.16, 5.94, 10.42], [-4.11, 4.75, 12.11], [-6.17, 3.56, 13.89], [-6.17, 5.93, 15.66], [-4.11, 4.75, 17.36], [-6.17, 3.56, 19.23], [-6.17, 5.93, 20.76], [-4.11, 4.75, 23.9], [-6.17, 3.56, 25.43], [-6.17, 5.93, 27.3], [-4.11, 4.75, 29.0], [-6.17, 3.56, 30.77], [-6.17, 5.93, 32.55], [-4.06, 4.76, 34.28], [-6.23, 3.6, 36.04], [-6.25, 5.94, 37.63], [-6.17, 1.19, 7.03], [-8.22, 0.0, 8.59], [-8.22, 2.37, 10.42], [-6.17, 1.19, 12.11], [0.0, 0.0, 13.89], [-0.0, 2.37, 15.66], [-6.17, 1.19, 17.36], [0.0, 0.0, 19.23], [-0.0, 2.37, 20.76], [-6.17, 1.19, 23.9], [0.0, 0.0, 25.43], [-0.0, 2.37, 27.3], [-6.17, 1.19, 29.0], [0.0, 0.0, 30.77], [-0.0, 2.37, 32.55], [-6.2, 1.19, 34.28], [-8.08, 7.09, 36.03], [-8.11, 2.37, 37.55], [-8.22, 4.75, 7.03], [-2.05, 3.56, 8.59], [-2.05, 5.94, 10.42], [-0.0, 4.75, 12.11], [-2.06, 3.56, 13.89], [-2.06, 5.93, 15.66], [-0.0, 4.75, 17.36], [-2.06, 3.56, 19.23], [-2.06, 5.93, 20.76], [-0.0, 4.75, 23.9], [-2.06, 3.56, 25.43], [-2.06, 5.93, 27.3], [-0.0, 4.75, 29.0], [-2.06, 3.56, 30.77], [-2.06, 5.93, 32.55], [-8.19, 4.73, 34.29], [-2.22, 3.58, 36.07], [-2.3, 5.91, 37.84], [-2.23, 0.65, 50.48], [-6.41, 5.99, 50.45], [-0.61, 5.99, 50.57], [-4.03, 5.99, 49.94], [-6.12, 0.65, 49.0], [-1.35, 0.65, 48.34], [-3.8, 0.65, 48.08], [-7.97, 5.99, 48.05], [-6.2, 0.65, 46.54], [-2.12, 5.98, 46.49], [-4.53, 5.99, 46.36], [-7.96, 6.0, 45.68], [-1.8, 0.64, 44.88], [-5.22, 0.65, 44.22], [-7.64, 0.66, 44.04], [-3.57, 5.98, 44.02], [-1.85, 0.64, 42.49], [-5.93, 6.01, 42.46], [-0.17, 5.99, 42.26], [-3.61, 6.0, 41.56], [-5.67, 0.65, 40.64], [-0.85, 0.61, 40.2], [-3.28, 0.67, 40.0], [-7.44, 5.96, 40.06], [-2.23, 4.21, 50.48], [-6.41, 2.43, 50.45], [-0.61, 2.43, 50.57], [-4.03, 2.43, 49.94], [-6.12, 4.21, 49.0], [-1.35, 4.21, 48.34], [-3.8, 4.21, 48.08], [-7.97, 2.43, 48.05], [-6.2, 4.21, 46.54], [-2.12, 2.42, 46.49], [-4.53, 2.43, 46.36], [-7.96, 2.44, 45.68], [-1.8, 4.2, 44.88], [-5.23, 4.21, 44.21], [-7.64, 4.22, 44.05], [-3.57, 2.43, 44.01], [-1.86, 4.21, 42.49], [-5.94, 2.44, 42.43], [-0.19, 2.43, 42.3], [-3.61, 2.44, 41.56], [-5.67, 4.21, 40.66], [-0.86, 4.21, 40.2], [-3.3, 4.21, 39.99], [-7.45, 2.41, 40.1]], "relaxed_positions_A": [[-2.05, 1.19, 7.03], [-4.11, 0.0, 8.59], [-4.11, 2.37, 10.42], [-2.06, 1.19, 12.11], [-4.11, 0.0, 13.89], [-4.11, 2.37, 15.66], [-2.06, 1.19, 17.36], [-4.11, 0.0, 19.23], [-4.11, 2.37, 20.76], [-2.06, 1.19, 23.9], [-4.11, 0.0, 25.43], [-4.11, 2.37, 27.3], [-2.06, 1.19, 29.0], [-4.11, 0.0, 30.77], [-4.11, 2.37, 32.55], [-2.13, 1.12, 34.24], [-3.93, 0.11, 36.16], [-3.99, 2.34, 37.95], [-4.11, 4.75, 7.03], [-6.17, 3.56, 8.59], [-6.16, 5.94, 10.42], [-4.11, 4.75, 12.11], [-6.17, 3.56, 13.89], [-6.17, 5.93, 15.66], [-4.11, 4.75, 17.36], [-6.17, 3.56, 19.23], [-6.17, 5.93, 20.76], [-4.11, 4.75, 23.9], [-6.17, 3.56, 25.43], [-6.17, 5.93, 27.3], [-4.11, 4.75, 29.0], [-6.17, 3.56, 30.77], [-6.17, 5.93, 32.55], [-4.05, 4.69, 34.22], [-6.34, 3.69, 36.05], [-6.24, 5.97, 37.66], [-6.17, 1.19, 7.03], [-8.22, 0.0, 8.59], [-8.22, 2.37, 10.42], [-6.17, 1.19, 12.11], [0.0, 0.0, 13.89], [0.0, 2.37, 15.66], [-6.17, 1.19, 17.36], [0.0, 0.0, 19.23], [0.0, 2.37, 20.76], [-6.17, 1.19, 23.9], [0.0, 0.0, 25.43], [0.0, 2.37, 27.3], [-6.17, 1.19, 29.0], [0.0, 0.0, 30.77], [0.0, 2.37, 32.55], [-6.19, 1.18, 34.27], [-8.02, 7.19, 36.04], [-8.15, 2.4, 37.56], [-8.22, 4.75, 7.03], [-2.05, 3.56, 8.59], [-2.05, 5.94, 10.42], [0.0, 4.75, 12.11], [-2.06, 3.56, 13.89], [-2.06, 5.93, 15.66], [0.0, 4.75, 17.36], [-2.06, 3.56, 19.23], [-2.06, 5.93, 20.76], [0.0, 4.75, 23.9], [-2.06, 3.56, 25.43], [-2.06, 5.93, 27.3], [0.0, 4.75, 29.0], [-2.06, 3.56, 30.77], [-2.06, 5.93, 32.55], [-8.21, 4.74, 34.27], [-2.34, 3.65, 36.17], [-2.32, 5.88, 37.9], [-2.25, 0.7, 50.52], [-6.43, 6.04, 50.49], [-0.63, 6.04, 50.61], [-4.05, 6.04, 49.98], [-6.13, 0.7, 49.03], [-1.37, 0.7, 48.37], [-3.82, 0.7, 48.12], [-7.99, 6.04, 48.08], [-6.22, 0.7, 46.58], [-2.14, 6.03, 46.53], [-4.55, 6.04, 46.4], [-7.98, 6.05, 45.71], [-1.82, 0.69, 44.92], [-5.22, 0.7, 44.24], [-7.63, 0.71, 44.08], [-3.56, 6.04, 44.05], [-1.83, 0.7, 42.54], [-5.93, 6.03, 42.48], [-0.15, 6.04, 42.31], [-3.6, 6.04, 41.6], [-5.63, 0.7, 40.69], [-0.82, 0.64, 40.2], [-3.24, 0.72, 40.06], [-7.42, 6.0, 40.09], [-2.25, 4.26, 50.52], [-6.43, 2.48, 50.49], [-0.63, 2.48, 50.61], [-4.05, 2.48, 49.98], [-6.13, 4.26, 49.03], [-1.37, 4.26, 48.37], [-3.82, 4.26, 48.12], [-7.99, 2.48, 48.08], [-6.22, 4.26, 46.58], [-2.14, 2.47, 46.53], [-4.55, 2.48, 46.4], [-7.98, 2.49, 45.71], [-1.82, 4.25, 44.92], [-5.22, 4.26, 44.24], [-7.63, 4.26, 44.08], [-3.55, 2.48, 44.05], [-1.83, 4.29, 42.54], [-5.94, 2.47, 42.49], [-0.17, 2.48, 42.32], [-3.58, 2.49, 41.63], [-5.63, 4.22, 40.67], [-0.81, 4.24, 40.23], [-3.26, 4.25, 40.04], [-7.41, 2.44, 40.12]], "largest_force_eV_per_A": 0.043}, "notes_on_the_results": {"warnings": ["The Fermi level has reached r²SCAN's own conduction band, whose carriers hold it back, so the barriers are less sure. The edges are read just behind the relaxed atoms."]}, "run_times": ["structure search with the learned potential PET-MAD and D3 (120 atoms): 196 s on 16 vCPUs (AMD EPYC).", "r²SCAN+rVV10 potentials and edges of a bulk crystal in our DFT code (9 atoms): 10 s on 16 vCPUs (Intel Xeon).", "HSE06 band edges of a bulk crystal in our DFT code (9 atoms): 16 s on 16 vCPUs (Intel Xeon).", "r²SCAN+rVV10 relaxation of a slab in our DFT code, 3 runs (48 to 120 atoms): 91 to 298 s each on 16 vCPUs (Intel Xeon).", "r²SCAN+rVV10 single point of a slab in our DFT code, 3 runs (48 to 120 atoms): 90 to 582 s each on 16 vCPUs (Intel Xeon)."]}